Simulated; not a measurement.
{"series": "The midpoint of the slip by 1/2[1 -1 1] on (1 1 0) in bcc Mo(1−x)Ta(x)", "what_changes": "the composition", "about": "These values are gathered from the members' own records, and the series may have further members that aren't given here. A pair of members is compared in the methods that have both. The methods disagree on it if two put it in opposite orders, each by more than any stated margin, and it's otherwise too close to tell if one is within that margin. Signs are counted likewise. A percentage is null where the mean size is within the margin. Agreement between methods doesn't show that they're right.", "quantities": [{"quantity": "the fault's energy, in mJ/m²", "methods_and_checks": ["r²SCAN relaxed a member in the DFT code, with plane waves and PAW, and any other functional is a single point on that structure, scaled to its own volume but for HSE06 and TASK. The energy of slip hasn't been checked against measurements."], "members": [{"member": "x = 0", "r2SCAN": 1560.0, "PBEsol": 1492.0, "RPBE": 1377.0}, {"member": "x = 0.25", "note": "Its 3 quasirandom cells span 3.5 mJ/m².", "r2SCAN": 1634.0, "PBEsol": 1601.0, "RPBE": 1462.0}, {"member": "x = 0.5", "note": "Its 3 quasirandom cells span 4.4 mJ/m².", "r2SCAN": 1314.0, "PBEsol": 1329.0, "RPBE": 1187.0}], "agreement": {"margin": 3.0, "all methods": {"on_each_member's_sign": {"agree": 3, "disagree": 0}, "on_each_pair's_order": {"agree": 3, "disagree": 0}}, "PBEsol against r2SCAN": {"on_each_member's_sign": {"agree": 3, "disagree": 0}, "on_each_pair's_order": {"agree": 3, "disagree": 0}, "mean_difference": -28.7, "mean_absolute_difference_as_percent_of_the_mean_size": 2.6, "mean_absolute_difference_in_changes_between_members_as_percent_of_their_mean_size": 25.9}, "RPBE against r2SCAN": {"on_each_member's_sign": {"agree": 3, "disagree": 0}, "on_each_pair's_order": {"agree": 3, "disagree": 0}, "mean_difference": -161.0, "mean_absolute_difference_as_percent_of_the_mean_size": 10.7, "mean_absolute_difference_in_changes_between_members_as_percent_of_their_mean_size": 17.5}}}]}